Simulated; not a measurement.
{"series": "On the (100) face of a rock-salt oxide, HfCl₄ converts the oxide: a metal atom leaves with Cl ligands, and the rest of the reagent stays", "what_changes": "the compound", "about": "These values are gathered from the members' own records, and the series may have further members that aren't given here. A pair of members is compared in the methods that have both. The methods disagree on it if two put it in opposite orders, each by more than any stated margin, and it's otherwise too close to tell if one is within that margin. Signs are counted likewise. A percentage is null where the mean size is within the margin. Agreement between methods doesn't show that they're right.", "quantities": [{"quantity": "the energy of the conversion, in eV", "methods_and_checks": ["A model of a step in thermal atomic layer etching. Materials and reagents are varied systematically, so this pair needn't be a known or workable etch. Each value is the energy of its equation's right side less the left, so a large positive one is a very unfavourable step. What isn't in square brackets is a gas. Each gas is the one written molecule, though some would condense or form dimers, as those of Al and Ga do strongly. A conversion counts from the free reagent and the bare surface, so it includes the binding of all that stays. The merely adsorbed reagent may lie far lower, so a negative value doesn't show that the oxide is etched. Plane-wave PAW DFT, with no zero-point terms. Learned potentials proposed the structures, r²SCAN+rVV10 converged them, and any other method is a single point on those. RPBE has no dispersion term, so can put a state that dispersion binds, as it does a large adsorbed molecule, far too high. This sort of step hasn't been checked against measurements on surfaces. With two or more ligands on the atom, one search alone can miss a far lower form. "], "members": [{"member": "CaO", "note": "[surface] + HfCl₄ → [converted surface, 2 Cl] + CaCl₂.", "r²SCAN+rVV10": -2.37, "HSE06-D3(BJ)": -2.59, "rev-vdW-DF2": -2.0, "RPBE": -1.94, "ωB97M-V": -2.67}, {"member": "CoO", "note": "[surface] + HfCl₄ → [converted surface, 2 Cl] + CoCl₂. HSE06-D3(BJ) and rev-vdW-DF2 are less sure here.", "r²SCAN+rVV10": -1.76, "HSE06-D3(BJ)": -1.94, "rev-vdW-DF2": -1.74, "RPBE": -0.97}, {"member": "MgO", "note": "[surface] + HfCl₄ → [converted surface, 2 Cl] + MgCl₂.", "r²SCAN+rVV10": -1.12, "HSE06-D3(BJ)": -1.35, "rev-vdW-DF2": -0.91, "RPBE": -0.3, "ωB97M-V": -1.36}, {"member": "NiO", "note": "[surface] + HfCl₄ → [converted surface, 2 Cl] + NiCl₂. HSE06-D3(BJ) is less sure here.", "r²SCAN+rVV10": -1.46, "HSE06-D3(BJ)": -1.73, "rev-vdW-DF2": -1.57, "RPBE": -0.82, "ωB97M-V": -1.69}], "agreement": {"margin": 0.03, "all methods but RPBE": {"on_each_member's_sign": {"agree": 4, "disagree": 0}, "on_each_pair's_order": {"agree": 6, "disagree": 0}}, "all methods": {"on_each_member's_sign": {"agree": 4, "disagree": 0}, "on_each_pair's_order": {"agree": 6, "disagree": 0}}, "HSE06-D3(BJ) against r²SCAN+rVV10": {"on_each_member's_sign": {"agree": 4, "disagree": 0}, "on_each_pair's_order": {"agree": 6, "disagree": 0}, "mean_difference": -0.225, "mean_absolute_difference_as_percent_of_the_mean_size": 13.4, "mean_absolute_difference_in_changes_between_members_as_percent_of_their_mean_size": 6.9}, "rev-vdW-DF2 against r²SCAN+rVV10": {"on_each_member's_sign": {"agree": 4, "disagree": 0}, "on_each_pair's_order": {"agree": 6, "disagree": 0}, "mean_difference": 0.123, "mean_absolute_difference_as_percent_of_the_mean_size": 10.6, "mean_absolute_difference_in_changes_between_members_as_percent_of_their_mean_size": 40.2}, "ωB97M-V against r²SCAN+rVV10": {"on_each_member's_sign": {"agree": 3, "disagree": 0}, "on_each_pair's_order": {"agree": 3, "disagree": 0}, "mean_difference": -0.257, "mean_absolute_difference_as_percent_of_the_mean_size": 15.6, "mean_absolute_difference_in_changes_between_members_as_percent_of_their_mean_size": 5.6}, "RPBE against r²SCAN+rVV10": {"on_each_member's_sign": {"agree": 4, "disagree": 0}, "on_each_pair's_order": {"agree": 6, "disagree": 0}, "mean_difference": 0.67, "mean_absolute_difference_as_percent_of_the_mean_size": 39.9, "mean_absolute_difference_in_changes_between_members_as_percent_of_their_mean_size": 32.6}}}]}